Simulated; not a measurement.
{"formula": "Mg3MnN3", "space_group": "Cmcm", "property": "altermagnetism and spin splitting", "method": {"name": "r²SCAN", "program": "dft", "known_error": "Its classing of a given order agreed with a second analysis for all 137 antiferromagnets in our tests, so it is as sure as the calculated order and structure."}, "notes": ["The remaining notes are on the crystal's structure and ground state.", "r²SCAN can choose the wrong magnetic order, or give one to a crystal that really has none."], "caution": "The crystal's structure or ground state is in some doubt; see the notes after the results.", "structure": {"cell": {"a": 7.752, "b": 9.628, "c": 4.32}, "sites": [["Mg", "4c", 0, 0.1055, 0.25], ["Mg", "8g", 0.2221, 0.3899, 0.25], ["Mn", "4c", 0, 0.6962, 0.25], ["N", "4c", 0, 0.8815, 0.25], ["N", "8g", 0.204, 0.617, 0.25]], "relaxed_in": "r²SCAN", "starting_structure": "a guess, made by putting other elements into another crystal's structure, and relaxing or resizing it with learned potentials"}, "values": {"is_altermagnet": false, "largest_spin_moment_within_a_sphere_μB": 1.61}, "ground_state": {"method": "r²SCAN", "program": "dft", "energy_above_hull_meV_per_atom": 83, "magnetic_order": "antiferromagnetic"}, "notes_on_the_results": {"notes": ["In the calculated order, spins are parallel out to 4.32 Å, and opposed in all of the Mn–Mn pairs at 4.35 Å and in all at 4.56 Å. The real crystal's pattern can be another.", "It isn't an altermagnet, since an inversion takes one spin's atoms to the other's, which makes the two spins' bands the same at every k-point. None of the orders that were searched is one.", "The remaining notes are on the crystal's structure and ground state.", "Learned potentials relaxed some other structures of this formula and put them higher, and DFT didn't calculate them, so one may still be lower.", "Without a U, the gap in r²SCAN of a compound with moments on an open d shell can be several times too narrow."]}}